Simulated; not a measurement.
{"material": "amorphous Mg₄₈Al₂₇Si₁₅Ti₁₀ oxide", "family": "silicate, aluminate and oxynitride glasses", "design": {"Al": 27, "Mg": 48, "Sr": 0, "La": 0, "Y": 0, "Sc": 0, "Ta": 0, "Ti": 10, "nitrogen": 0}, "nominal_atomic_percent": {"Mg": 20.13, "Al": 11.32, "Si": 6.29, "Ti": 4.19, "O": 58.07}, "method": "One small cell of this glass, which a learned potential quenched from the melt. r²SCAN in the DFT code relaxed the atoms without spin, in a cell whose volume the potential had set, and HSE06 was run on the result. A gap lies between a cell's highest filled and lowest empty levels at Γ, so tail and defect states count. The formation energy is from the elements' crystals and O₂ and N₂ molecules, with no correction. The quench is many orders of magnitude faster than any real melt's, and the glass has no hydrogen or pores, so a deposited film may be denser or lighter. This composition may crystallise or unmix when it is really melted.", "check_against_measurements": "None of these values has been checked against measurements.", "atoms_in_the_cell": {"Al": 10, "Mg": 17, "O": 48, "Si": 5, "Ti": 3}, "shows_crystalline_order": false, "formation_energy_ev_per_atom": -2.98, "r2scan_gap_ev": 3.405, "hse06_gap_ev": 4.776, "relaxation": {"converged": true, "steps": 8, "energy_change_ev": -0.099, "largest_force_left_ev_per_angstrom": 0.017}, "structure_from_the_learned_potential": {"cubic_cell_side_angstrom": 9.93, "positions_angstrom": {"Al": [[5.915, 5.71, 6.39], [0.571, 7.062, 4.404], [6.731, 3.336, 3.769], [5.552, 4.03, 8.6], [3.618, 1.699, 9.062], [5.047, 5.664, 3.723], [1.684, 4.365, 9.468], [2.426, 6.967, 1.825], [0.789, 6.163, 7.233], [8.904, 1.914, 5.684]], "Mg": [[5.903, 9.686, 9.34], [8.338, 5.14, 5.372], [1.425, 8.659, 8.872], [6.409, 0.289, 3.744], [1.332, 1.758, 3.508], [3.163, 5.062, 6.351], [8.044, 7.485, 3.14], [0.803, 2.123, 0.805], [3.152, 7.599, 4.735], [3.756, 6.367, 9.157], [3.541, 0.275, 2.013], [6.158, 1.523, 6.784], [8.091, 7.361, 8.546], [8.707, 0.683, 8.689], [9.377, 4.014, 2.821], [3.006, 4.252, 2.065], [2.334, 1.294, 6.009]], "O": [[5.15, 9.131, 2.539], [1.387, 8.077, 0.822], [2.713, 0.659, 7.858], [8.579, 2.248, 7.449], [0.608, 1.543, 5.276], [0.127, 7.443, 8.142], [7.825, 9.175, 7.8], [7.256, 6.845, 6.644], [9.464, 4.933, 6.97], [4.688, 3.818, 3.313], [3.208, 9.328, 5.709], [3.904, 7.532, 0.943], [7.021, 3.364, 0.03], [1.3, 3.395, 2.506], [0.09, 3.649, 9.423], [1.643, 6.388, 5.679], [6.076, 6.581, 2.386], [6.871, 8.399, 4.405], [7.318, 0.876, 0.1], [4.525, 6.337, 5.332], [9.294, 5.938, 3.757], [3.346, 1.51, 3.622], [5.118, 4.975, 0.183], [5.644, 2.144, 4.912], [2.077, 5.236, 8.02], [8.019, 5.636, 9.518], [4.685, 5.329, 7.644], [0.278, 0.195, 9.808], [6.866, 4.267, 7.373], [4.25, 0.568, 0.247], [1.441, 0.484, 2.057], [5.222, 9.753, 7.436], [3.231, 3.175, 5.609], [7.409, 4.389, 2.388], [6.613, 1.92, 2.527], [6.428, 4.94, 4.752], [8.397, 3.226, 4.578], [2.216, 5.519, 0.731], [6.364, 7.944, 0.244], [8.971, 2.337, 1.612], [9.047, 8.796, 2.107], [2.569, 2.868, 9.865], [7.649, 0.667, 5.501], [3.466, 5.994, 2.993], [4.913, 2.475, 8.159], [1.746, 7.766, 3.331], [3.181, 8.013, 8.105], [9.44, 8.168, 5.247]], "Si": [[5.37, 7.87, 1.535], [0.434, 9.294, 1.357], [4.174, 2.662, 4.392], [7.463, 2.11, 1.115], [3.68, 9.304, 7.265]], "Ti": [[7.837, 8.634, 5.945], [8.564, 4.016, 8.307], [6.809, 5.198, 0.883]]}}, "structure_relaxed_by_dft": {"cubic_cell_side_angstrom": 9.93, "positions_angstrom": {"Al": [[5.918, 5.726, 6.393], [0.554, 7.105, 4.417], [6.744, 3.329, 3.771], [5.558, 4.025, 8.571], [3.627, 1.687, 9.048], [5.043, 5.673, 3.725], [1.691, 4.365, 9.472], [2.426, 6.996, 1.82], [0.79, 6.177, 7.245], [8.897, 1.896, 5.679]], "Mg": [[5.929, 9.67, 9.309], [8.318, 5.157, 5.382], [1.419, 8.668, 8.869], [6.45, 0.266, 3.732], [1.308, 1.741, 3.488], [3.157, 5.064, 6.339], [8.029, 7.481, 3.069], [0.799, 2.13, 0.801], [3.148, 7.589, 4.712], [3.758, 6.371, 9.165], [3.559, 0.302, 2.007], [6.127, 1.462, 6.753], [8.083, 7.367, 8.551], [8.686, 0.647, 8.705], [9.391, 4.013, 2.828], [2.986, 4.295, 2.116], [2.328, 1.269, 5.98]], "O": [[5.152, 9.13, 2.539], [1.374, 8.071, 0.808], [2.705, 0.658, 7.844], [8.621, 2.228, 7.462], [0.6, 1.522, 5.262], [0.117, 7.448, 8.154], [7.768, 9.175, 7.805], [7.291, 6.828, 6.623], [9.446, 4.943, 7.001], [4.641, 3.833, 3.304], [3.18, 9.302, 5.712], [3.907, 7.544, 0.929], [7.065, 3.349, 0.034], [1.307, 3.4, 2.513], [0.081, 3.683, 9.449], [1.624, 6.385, 5.676], [6.069, 6.581, 2.385], [6.926, 8.39, 4.394], [7.319, 0.858, 0.128], [4.533, 6.348, 5.331], [9.272, 5.982, 3.781], [3.336, 1.497, 3.661], [5.131, 4.949, 0.16], [5.633, 2.174, 4.912], [2.074, 5.227, 8.015], [8.023, 5.655, 9.563], [4.683, 5.331, 7.635], [0.279, 0.197, 9.798], [6.889, 4.291, 7.387], [4.264, 0.56, 0.236], [1.459, 0.491, 2.029], [5.191, 9.735, 7.424], [3.227, 3.18, 5.608], [7.435, 4.394, 2.397], [6.605, 1.927, 2.53], [6.416, 4.928, 4.749], [8.398, 3.23, 4.591], [2.242, 5.515, 0.733], [6.364, 7.95, 0.251], [8.987, 2.303, 1.661], [9.06, 8.817, 2.107], [2.555, 2.852, 9.828], [7.628, 0.669, 5.499], [3.46, 6.04, 3.011], [4.938, 2.456, 8.146], [1.725, 7.78, 3.33], [3.168, 8.006, 8.106], [9.489, 8.226, 5.327]], "Si": [[5.368, 7.874, 1.528], [0.443, 9.299, 1.348], [4.163, 2.676, 4.39], [7.482, 2.095, 1.132], [3.656, 9.288, 7.26]], "Ti": [[7.861, 8.619, 5.94], [8.575, 3.981, 8.305], [6.813, 5.181, 0.882]]}}, "run_times": ["a learned potential's quench at 7 K/ps in LAMMPS, 4 melts to a run, 4 runs (396 to 403 atoms): 4,832 to 4,891 s each on 4 vCPUs (AMD EPYC).", "a learned potential's quench of 6 small cells in LAMMPS (81 atoms): 239 s on 4 vCPUs (AMD EPYC).", "r²SCAN relaxation, 6 runs (79 to 83 atoms): 29 to 196 s each on 16 vCPUs (AMD EPYC, Intel Xeon).", "r²SCAN single point, 6 runs (79 to 83 atoms): 8 to 26 s each on 16 vCPUs (AMD EPYC, Intel Xeon).", "HSE06 single point, 6 runs (79 to 83 atoms): 29 to 112 s each on 16 vCPUs (AMD EPYC)."]}